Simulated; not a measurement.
{"formula": "Y2Mn3Ge5", "space_group": "Ibam", "property": "altermagnetism and spin splitting", "method": {"name": "r²SCAN", "program": "dft", "known_error": "Its classing of a given order agreed with a second analysis for all 137 antiferromagnets in our tests, so it is as sure as the calculated order and structure."}, "notes": ["The remaining notes are on the crystal's structure and ground state.", "r²SCAN can give a metal moments that are too large, or that the real one lacks, and can choose the wrong order."], "caution": "The crystal's structure or ground state is in some doubt; see the notes after the results.", "values": {"is_altermagnet": false, "largest_spin_moment_within_a_sphere_μB": 3.35, "best_other_order_less_best_altermagnet_meV_per_magnetic_atom": -35}, "structure": {"cell": {"a": 9.967, "b": 12.297, "c": 5.81}, "sites": [["Y", "8j", 0.2351, 0.3637, 0], ["Mn", "4a", 0, 0, 0.25], ["Mn", "8j", 0.0846, 0.6451, 0], ["Ge", "4b", 0.5, 0, 0.25], ["Ge", "8g", 0, 0.2103, 0.25], ["Ge", "8j", 0.1834, 0.0956, 0]], "relaxed_in": "r²SCAN", "starting_structure": "a guess, made by putting other elements into another crystal's structure, and relaxing or resizing it with learned potentials"}, "ground_state": {"method": "r²SCAN", "program": "dft", "energy_above_hull_meV_per_atom": 92, "magnetic_order": "antiferromagnetic", "kind_of_order_is_decided_in_this_method": false}, "notes_on_the_results": {"notes": ["In the calculated order, spins are opposed in half of the Mn1–Mn1 pairs at 2.91 Å and in half of the Mn2–Mn2 pairs at 3.36 Å. An element's sites are numbered as they come in the structure. The real crystal's pattern can be another.", "It isn't an altermagnet, since a translation takes one spin's atoms to the other's, which makes the two spins' bands the same at every k-point. Of the orders that were searched, the best altermagnet lies 35 meV per Mn higher. That compares the best order of each sort on the structure and k-points of the search's rougher runs, and so leaves out what each gains by relaxing.", "The remaining notes are on the crystal's structure and ground state.", "The magnetic order is undecided, since the lowest states are too close to rank with confidence.", "In its magnetic order, a distortion strains the crystal by up to 0.8% and shifts atoms by up to 0.08 Å, which is averaged out in the structure that is given."]}}